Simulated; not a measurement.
{"property": "ideal shear strength", "host": "AlP", "host_structure": "zinc-blende", "load": "shear on (1 1 1) along [-1 -1 2]", "series": ["Ideal strengths of zinc-blende AlP", "The ideal strength of zinc-blende crystals in shear on (1 1 1) along [-1 -1 2]"], "definition": "The crystal's (1 1 1) planes, whose normal is z, are sheared evenly towards [-1 -1 2], which is x, with its atoms and the other five stresses relaxed. The ideal strength is the first peak of the true stress against the engineering strain, along a path that keeps the cell's periodicity and the symmetry that the load leaves. It is an upper bound for a crystal with no defects, and real ones usually fail far below it.", "method": "r²SCAN, PBEsol and RPBE each relaxed the crystal and followed its own path, in VASP 6.6.1 (a patched build), in a cell of 2 atoms with 5,832 k-points and Gaussian smearing of 0.1 eV. All values are from plane waves to 600 eV and the PAW datasets Al and P_h. Stresses were corrected for the basis's Pulay stress. An optimiser of ours relaxed whatever the load's symmetry leaves free, until what was left should change the stress by about 1% or 0.02 GPa, though a point, even the peak, can be some 6% high where the crystal is about to give way. The highest point was then nudged, within that symmetry, and relaxed again more tightly. A fall of under 2% or 0.03 GPa isn't counted as a peak. The peak is the highest calculated point, so its strain can be off by half a step, and its stress can be about 2% low. HSE06 is a single point at r²SCAN's peak, on 125 k-points. Its stress is the slope of its energy along that path, with r²SCAN's change to the finer mesh added, so it only estimates its own peak. The runs had no spin, and at the highest stress a start from parallel moments found no lower state. r²SCAN's path was tested near its highest stress, and further back if it was unstable there. The test took the phonons by finite displacements (Phonopy), at the 16 wavevectors of a supercell of 32 atoms with 64 k-points, and long waves in every direction from the elastic constants under that stress. It misses instabilities at other wavevectors, and any that has healed by that strain. Wavevectors are in the conventional cell's reciprocal vectors. Gaps are those on the k-mesh. There is no spin–orbit coupling, zero-point motion or temperature.", "known_errors": "On the cases calculated so far, the main method missed its check against published measurements, most of them taken from abstracts or at second hand: a crystal's lowest limit in shear differed from the stress at an indenter's first pop-in by 38% (1.9 GPa) at the median of 22 crystals, and was the higher in 12, and the order was right in 83% of the pairs whose measurements differ by over 30%. In a sample of cases, a finer k-mesh with less smearing moved most peaks by under 1%, but several metals' by up to 7%. Where a curve pauses, the mesh can also decide whether that pause counts as the first peak, and so change the value severalfold. Single points in a second code, our DFT code, on the same structures gave most peak stresses within 2%, and all over 1 GPa within 6%. Where PBEsol's peak was estimated in the same way as HSE06's, as a test, it missed that functional's own by 1% at the median, but by over 10% in a few cases.", "peak_stress_GPa": {"r2SCAN": 15.5, "PBEsol": 12.2, "RPBE": 13.1, "HSE06": 16.3}, "agreement": "The methods span 4.1 GPa, or 29% of their mean size.", "strain_at_the_peak_percent": {"r2SCAN": 32.9, "PBEsol": 29.6, "RPBE": 31.5}, "how_the_path_ends": {"r2SCAN, PBEsol and RPBE": "The stress passes through a smooth peak."}, "earlier_instability": "In r²SCAN the path becomes unstable at about 27.8% strain and 14.3 GPa, which is 92% of its highest stress, by a long elastic wave that runs along about (-0.4, 0, 0.9) in x, y and z and moves the atoms along (0, 1, 0). Beyond that the crystal would leave this path. It may fail there, or turn into a less symmetric form that carries more, which wasn't followed.", "peak_stress_over_modulus_under_this_load_r2SCAN": 0.37, "unstrained_crystal": {"space_group": "F-43m (216)", "conventional_cell_to_which_the_indices_refer": {"r2SCAN": {"a_ang": 5.474}, "PBEsol": {"a_ang": 5.472}, "RPBE": {"a_ang": 5.54}}, "modulus_under_this_load_from_the_elastic_constants_r2SCAN_GPa": 42, "the_same_from_a_parabola_through_the_path's_first_three_points_r2SCAN_GPa": 42, "structure_r2SCAN": {"cell_ang": [[1.117, -1.935, 3.16], [1.117, 1.935, 3.16], [-2.235, 0.0, 3.16]], "atoms_ang": ["Al 0.000 0.000 0.000", "P 0.000 0.000 2.370"]}}, "path_r2SCAN": {"columns": ["strain_percent", "stress_GPa", "energy_meV_per_atom", "volume_change_percent", "strain_along_z_percent", "the_Al–P_bond_that_stretches_most_ang", "gap_eV"], "rows": ["0.0 | 0.0 | 0.0 | 0.0 | 0.0 | 2.37 | 1.92", "1.4 | 0.6 | 0.5 | 0.0 | 0.0 | 2.37 | 1.86", "3.5 | 1.55 | 3.4 | 0.0 | 0.0 | 2.371 | 1.76", "7.0 | 3.26 | 14.1 | -0.1 | 0.1 | 2.375 | 1.59", "10.5 | 5.09 | 32.6 | -0.3 | 0.2 | 2.381 | 1.39", "14.0 | 7.02 | 59.6 | -0.5 | 0.4 | 2.389 | 1.17", "17.5 | 8.99 | 95.4 | -0.7 | 0.8 | 2.402 | 0.92", "21.0 | 10.9 | 140.3 | -1.0 | 1.2 | 2.419 | 0.66", "24.5 | 12.8 | 194.2 | -1.3 | 1.8 | 2.441 | 0.4", "28.0 | 14.4 | 256.6 | -1.6 | 2.5 | 2.468 | 0.12", "31.5 | 15.4 | 325.1 | -1.9 | 3.1 | 2.504 | 0.0", "32.9 | 15.5 | 353.6 | -2.1 | 3.3 | 2.52 | 0.0", "35.0 | 15.3 | 395.6 | -2.4 | 3.5 | 2.547 | 0.0", "38.5 | 13.9 | 460.9 | -3.2 | 3.4 | 2.586 | 0.0"]}, "tests_of_stability_r2SCAN": {"columns": ["strain_percent", "lowest_phonon", "stiffness_of_the_softest_long_wave_GPa"], "rows": ["21.0 | 3.01 THz at q = (0.5, 0.5, 0) | 8.1", "28.0 | 2.00 THz at q = (0.5, 0.5, 0) | -0.2", "31.5 | 0.65i THz at q = (0.5, 0.5, 0) | -5.6"]}, "path_PBEsol_strain_percent_and_stress_GPa": "0.0 0.0; 1.4 0.53; 3.5 1.36; 7.0 2.87; 10.5 4.49; 14.0 6.19; 17.5 7.92; 21.0 9.59; 24.5 11.1; 28.0 12.2; 29.6 12.2; 31.5 12.1; 35.0 10.7", "path_RPBE_strain_percent_and_stress_GPa": "0.0 0.0; 1.4 0.55; 3.5 1.42; 7.0 2.97; 10.5 4.62; 14.0 6.34; 17.5 8.08; 21.0 9.78; 24.5 11.4; 28.0 12.6; 31.5 13.1; 33.2 13.0; 35.0 12.5", "at_the_highest_stress_r2SCAN": {"space_group": "Cm (8)", "stresses_xx_yy_zz_yz_xz_xy_GPa_tension_positive": [0.01, 0.0, 0.01, 0.0, 15.5, 0.0], "bonds_in_the_cell_with_their_lengths_unstrained_and_here_ang": ["1 Al–P: 2.37 to 2.52", "2 Al–P: 2.37 to 2.41", "1 Al–P: 2.37 to 2.29"], "structure": {"cell_ang": [[2.128, -1.883, 3.264], [2.128, 1.883, 3.264], [-1.137, 0.0, 3.264]], "atoms_ang": ["Al -0.089 0.000 0.059", "P 0.869 0.000 2.389"]}}, "gaps_there_on_HSE06's_mesh_eV": {"HSE06": 0.14, "r2SCAN": 0.0}, "run_times": ["r²SCAN relaxation of the crystal, in VASP (2 atoms): 135 s on 16 vCPUs (AMD EPYC).", "r²SCAN relaxations along the path, in VASP, 2 runs (2 atoms): 1,162 to 1,232 s each on 16 vCPUs (Intel Xeon).", "r²SCAN single point at the peak, and a trial of moments, in VASP (2 atoms): 449 s on 16 vCPUs (Intel Xeon).", "HSE06 single point at the peak, in VASP (2 atoms): 75 s on 32 vCPUs (AMD EPYC).", "r²SCAN single point at the peak, in VASP (2 atoms): 24 s on 16 vCPUs (AMD EPYC).", "r²SCAN phonons and stiffness of the unstrained crystal, in VASP (32 atoms): 1,098 s on 32 vCPUs (AMD EPYC).", "r²SCAN phonons and stiffness of the strained crystal, in VASP, 3 runs (32 atoms): 1,922 to 2,628 s each on 32 vCPUs (AMD EPYC).", "PBEsol relaxation of the crystal, in VASP (2 atoms): 14 s on 16 vCPUs (Intel Xeon).", "PBEsol relaxations along the path, in VASP (2 atoms): 553 s on 16 vCPUs (Intel Xeon).", "RPBE relaxation of the crystal, in VASP (2 atoms): 14 s on 16 vCPUs (Intel Xeon).", "RPBE relaxations along the path, in VASP (2 atoms): 666 s on 16 vCPUs (AMD EPYC)."]}